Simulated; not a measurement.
{"formula": "Nb2O3", "space_group": "R-3", "property": "Seebeck coefficient against doping and temperature", "of": {"carriers": "holes"}, "method": {"name": "Boltzmann equation at a constant relaxation time, on r²SCAN's bands with spin–orbit coupling", "program": "The DFT code and BoltzTraP2 26.3.1", "known_error": "In our tests on 18 doped crystals with gaps under 1 eV in r²SCAN, it missed 76 measured coefficients by 24 μV/K in the median, and nine in ten by under 100."}, "notes": ["BoltzTraP2 interpolated the bands from 87 k-points that symmetry leaves distinct, and misses further points near the edges by about 2 meV.", "The undoped values hang on the gap, and the coefficient above all on the assumption that electrons and holes have the same relaxation time.", "Each mass is that of one parabolic band with as many holes and the same conductivity or Seebeck coefficient. Those are of the holes alone, and count the undoped crystal's own among them.", "The values without an axis are for grains of all orientations side by side.", "While one sign of carrier conducts, the coefficient depends on how the relaxation time changes with energy, and not on its length. The second set of values has scattering in proportion to the density of states, which in doped crystals missed measurements by more, nearly always falling short, and sometimes had the wrong sign.", "The highest power factor is sought among the dopings of 10¹⁷ to 10²¹ per cm³ that give the coefficient the carriers' own sign, and leave the Fermi level within 0.5 eV of the gap.", "Doping only moves the Fermi level in the static crystal's bands, which is crude at 10²¹ per cm³. Phonon drag and polarons are left out, and whether the crystal can be so doped or so heated isn't calculated."], "caution": "Some of these results are doubtful; see the notes after them.", "values": {"net_doping_per_cm3": [1e+18, 1e+19, 1e+20, 1e+21], "seebeck_coefficient_microvolt_per_K": {"300 K": [323, 298, 126, 29], "600 K": [181, 187, 177, 55], "900 K": [133, 134, 141, 73]}, "seebeck_coefficient_with_scattering_by_density_of_states_microvolt_per_K": {"300 K": [378, 258, 88, -13], "600 K": [206, 199, 135, -8], "900 K": [142, 140, 122, 9]}, "seebeck_coefficient_by_axis_microvolt_per_K": {"a": {"300 K": [325, 299, 127, 27], "600 K": [177, 183, 176, 50], "900 K": [124, 125, 134, 68]}, "c": {"300 K": [317, 293, 124, 37], "600 K": [192, 197, 182, 68], "900 K": [162, 162, 163, 87]}}, "conductivity_over_relaxation_time_1e18_per_ohm_m_s": {"300 K": [0.068, 0.27, 2.5, 16], "600 K": [1.2, 1.3, 2.6, 14], "900 K": [3.3, 3.4, 4.0, 12]}, "conductivity_over_relaxation_time_by_axis_1e18_per_ohm_m_s": {"a": {"300 K": [0.076, 0.3, 2.9, 18], "600 K": [1.3, 1.4, 2.9, 16], "900 K": [3.8, 3.8, 4.5, 13]}, "c": {"300 K": [0.052, 0.2, 1.9, 13], "600 K": [0.87, 0.94, 1.9, 12], "900 K": [2.5, 2.5, 3.1, 10]}}, "undoped_seebeck_coefficient_microvolt_per_K": {"300 K": 285, "600 K": 180, "900 K": 133}, "undoped_seebeck_coefficient_with_scattering_by_density_of_states_microvolt_per_K": {"300 K": 400, "600 K": 207, "900 K": 142}, "undoped_seebeck_coefficient_by_axis_microvolt_per_K": {"a": {"300 K": 287, "600 K": 176, "900 K": 123}, "c": {"300 K": 278, "600 K": 191, "900 K": 161}}, "undoped_conductivity_over_relaxation_time_1e18_per_ohm_m_s": {"300 K": 0.055, "600 K": 1.2, "900 K": 3.3}, "undoped_conductivity_over_relaxation_time_by_axis_1e18_per_ohm_m_s": {"a": {"300 K": 0.062, "600 K": 1.3, "900 K": 3.7}, "c": {"300 K": 0.042, "600 K": 0.86, "900 K": 2.5}}, "undoped_carriers_of_each_sign_per_cm3": {"300 K": 1.8e+18, "600 K": 4.5e+19, "900 K": 1.6e+20}, "fermi_level_below_the_valence_band_top_eV": {"300 K": [-0.06, -0.02, 0.06, 0.28], "600 K": [-0.02, -0.02, 0.04, 0.26], "900 K": [0.01, 0.02, 0.04, 0.23]}, "conductivity_mass_in_electron_masses": {"300 K": [1.1, 1.1, 1.1, 1.7], "600 K": [1.2, 1.2, 1.3, 2.0], "900 K": [1.6, 1.6, 1.6, 2.3]}, "seebeck_mass_in_electron_masses": {"300 K": [1.1, 1.1, 1.0, 0.98], "600 K": [1.0, 1.0, 1.0, 0.93], "900 K": [1.0, 1.0, 1.0, 0.86]}, "highest_power_factor_over_relaxation_time_1e10_W_per_m_K2_s": {"300 K": 4.1, "600 K": 9.0, "900 K": 10}, "doping_at_that_power_factor_per_cm3": {"300 K": 8e+19, "600 K": 2e+20, "900 K": 4e+20}, "seebeck_coefficient_at_that_power_factor_microvolt_per_K": {"300 K": 145, "600 K": 141, "900 K": 126}, "gap_of_these_bands_eV": 0.25}, "structure": {"cell": {"a": 8.07, "c": 14.524}, "sites": [["Nb", "6c", 0, 0, 0.2218], ["Nb", "18f", 0.0204, 0.2087, 0.4225], ["O", "18f", 0.0228, 0.202, 0.6757], ["O", "18f", 0.0814, 0.2402, 0.1636]], "relaxed_in": "r²SCAN", "starting_structure": "a guess, made by putting other elements into another crystal's structure, and relaxing or resizing it with learned potentials"}, "ground_state": {"method": "r²SCAN", "program": "dft", "energy_above_hull_meV_per_atom": 0, "magnetic_order": "none"}, "notes_on_the_results": {"notes": ["The undoped crystal's own electrons and holes change the coefficient by 10 μV/K or more up to 10¹⁸ per cm³ at 300 K, up to 10²⁰ at 600 K and up to 10²⁰ at 900 K, and the second set's often at heavier doping and lower temperature too. Those values hang on the gap, and on giving electrons and holes the same relaxation time. r²SCAN usually makes a gap too narrow. HSE06 gives these bands a gap of 0.49 eV.", "The bands have a gap of 0.25 eV, against a gap of 0.25 eV without spin–orbit coupling.", "Within 0.3 eV of their top, the valence bands have maxima at Γ (one valley).", "The remaining notes are on the crystal's structure and ground state.", "In r²SCAN, a gap as narrow as this crystal's is often half the real one, or less."]}, "run_times": {"this_property": ["r²SCAN+SOC single point with band energies, 2 runs (20 atoms, 81 k-points): 22 s (bands at 30 k-points) and 41 s (bands at 97 k-points) on 16 vCPUs (AMD EPYC).", "BoltzTraP2, band interpolation and Boltzmann transport (20 atoms, 10 bands, 87 irreducible k-points): 3 s on 4 vCPUs (AMD EPYC).", "BoltzTraP2, band interpolation and search for valleys (20 atoms, 10 bands, 87 irreducible k-points): 2 s on 4 vCPUs (AMD EPYC).", "Together these used 17 vCPU-minutes."]}}